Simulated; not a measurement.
{"series": "Single impacts of Ne at 25 eV on a monolayer of MoS₂, along the normal", "what_changes": "the aim", "about": "These values are gathered from the members' own records, and the series may have further members that aren't given here. A pair of members is compared in the methods that have both. The methods disagree on it if two put it in opposite orders, each by more than any stated margin, and it's otherwise too close to tell if one is within that margin. Signs are counted likewise. A percentage is null where the mean size is within the margin. Agreement between methods doesn't show that they're right.", "quantities": [{"quantity": "the share of its energy that the projectile takes away, in %", "methods_and_checks": ["Each value is from one trajectory of a neutral atom into a slab at rest, by Born–Oppenheimer dynamics in VASP in the functional that is named. It hasn't been checked against measurements. The periodic cells are small, which can change what leaves and the damage. Such cells were tested against much larger ones with Ar, on a learned potential. Where either cell lost an atom off its top, both lost as many in about 70%. The counts of broken bonds differed by 28% of their mean. Bonds are judged by distance."], "members": [{"member": "a point 0.1 Å from the highest Mo atom", "note": "In r²SCAN: The Ne is reflected, and keeps 8.14 eV (32.6% of its energy). Nothing else leaves within 701 fs. No bond is left broken or new. Its own record lists a doubt.", "r²SCAN": 32.6}, {"member": "point 1 of an evenly scattered sequence", "note": "In r²SCAN: The Ne goes right through the slab, and keeps 2.87 eV (11.5% of its energy). Nothing else leaves within 433 fs. No bond is left broken or new.", "r²SCAN": 11.5, "PBEsol": 12.7, "RPBE": 15.2}]}, {"quantity": "the greatest kinetic energy of any of the slab's atoms, in eV", "methods_and_checks": ["Each value is from one trajectory of a neutral atom into a slab at rest, by Born–Oppenheimer dynamics in VASP in the functional that is named. It hasn't been checked against measurements."], "members": [{"member": "a point 0.1 Å from the highest Mo atom", "note": "Its own record lists a doubt.", "r²SCAN": 5.86}, {"member": "point 1 of an evenly scattered sequence", "r²SCAN": 2.34, "PBEsol": 2.29, "RPBE": 2.37}]}, {"quantity": "the potential energy at the step with the greatest force on the projectile, in eV", "methods_and_checks": ["Single points in VASP on structures from one r²SCAN trajectory for each member, counted from the slab at rest and the projectile far away. All the methods share those structures, and what an impact leaves is partly chance, so their agreement doesn't make a jump between members a trend. No such energy has been checked against a measurement."], "members": [{"member": "a point 0.1 Å from the highest Mo atom", "note": "Its own record lists a doubt.", "r²SCAN": 18.93, "r²SCAN+rVV10": 18.82, "PBEsol": 18.07, "RPBE": 19.49, "HSE06": 18.86}, {"member": "point 1 of an evenly scattered sequence", "r²SCAN": 7.52, "r²SCAN+rVV10": 7.41, "PBEsol": 7.04, "RPBE": 7.94}], "agreement": {"margin": 0.2, "all methods": {"on_each_member's_sign": {"agree": 2, "disagree": 0}, "on_each_pair's_order": {"agree": 1, "disagree": 0}}, "r²SCAN+rVV10 against r²SCAN": {"on_each_member's_sign": {"agree": 2, "disagree": 0}, "on_each_pair's_order": {"agree": 1, "disagree": 0}, "mean_difference": -0.11, "mean_absolute_difference_as_percent_of_the_mean_size": 0.8, "mean_absolute_difference_in_changes_between_members_as_percent_of_their_mean_size": 0.0}, "PBEsol against r²SCAN": {"on_each_member's_sign": {"agree": 2, "disagree": 0}, "on_each_pair's_order": {"agree": 1, "disagree": 0}, "mean_difference": -0.67, "mean_absolute_difference_as_percent_of_the_mean_size": 5.1, "mean_absolute_difference_in_changes_between_members_as_percent_of_their_mean_size": 3.3}, "RPBE against r²SCAN": {"on_each_member's_sign": {"agree": 2, "disagree": 0}, "on_each_pair's_order": {"agree": 1, "disagree": 0}, "mean_difference": 0.49, "mean_absolute_difference_as_percent_of_the_mean_size": 3.7, "mean_absolute_difference_in_changes_between_members_as_percent_of_their_mean_size": 1.2}}}]}